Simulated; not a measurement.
{"material": "amorphous Al₇₅Si₁₀Y₁₀Sc₅ oxide", "family": "silicate, aluminate and oxynitride glasses", "design": {"Al": 75, "Mg": 0, "Sr": 0, "La": 0, "Y": 10, "Sc": 5, "Ta": 0, "Ti": 0, "nitrogen": 0}, "nominal_atomic_percent": {"Al": 29.41, "Si": 3.92, "Y": 3.92, "Sc": 1.96, "O": 60.78}, "method": "One small cell of this glass, which a learned potential quenched from the melt. r²SCAN in the DFT code relaxed the atoms without spin, in a cell whose volume the potential had set, and HSE06 was run on the result. A gap lies between a cell's highest filled and lowest empty levels at Γ, so tail and defect states count. The formation energy is from the elements' crystals and O₂ and N₂ molecules, with no correction. The quench is many orders of magnitude faster than any real melt's, and the glass has no hydrogen or pores, so a deposited film may be denser or lighter. This composition may crystallise or unmix when it is really melted.", "check_against_measurements": "None of these values has been checked against measurements.", "atoms_in_the_cell": {"Al": 24, "O": 48, "Sc": 1, "Si": 3, "Y": 3}, "shows_crystalline_order": false, "formation_energy_ev_per_atom": -3.186, "r2scan_gap_ev": 3.904, "hse06_gap_ev": 4.961, "relaxation": {"converged": true, "steps": 6, "energy_change_ev": -0.086, "largest_force_left_ev_per_angstrom": 0.053}, "structure_from_the_learned_potential": {"cubic_cell_side_angstrom": 9.809, "positions_angstrom": {"Al": [[9.62, 6.951, 5.565], [4.53, 0.146, 0.353], [0.293, 0.084, 2.376], [6.509, 4.234, 8.382], [2.644, 1.021, 7.748], [0.591, 2.272, 0.159], [0.348, 9.221, 9.212], [2.308, 7.804, 0.574], [7.442, 8.668, 9.367], [5.241, 9.261, 7.384], [9.555, 4.654, 3.399], [3.88, 2.981, 5.56], [6.693, 2.036, 5.796], [7.455, 1.593, 0.145], [4.303, 8.242, 2.952], [5.4, 5.213, 3.323], [9.055, 2.55, 7.451], [8.982, 6.223, 8.299], [5.452, 2.782, 1.404], [7.033, 0.51, 3.028], [7.303, 4.89, 5.7], [2.635, 7.736, 7.189], [8.972, 0.225, 5.24], [5.102, 6.594, 7.779]], "O": [[8.634, 0.206, 9.79], [5.901, 8.953, 3.131], [3.014, 1.727, 4.515], [6.229, 8.004, 8.191], [6.195, 2.984, 9.592], [2.992, 8.922, 3.887], [5.544, 3.15, 5.096], [4.598, 3.825, 2.529], [7.25, 7.464, 0.88], [8.368, 4.075, 4.498], [8.965, 7.938, 8.607], [8.645, 8.333, 5.212], [1.704, 3.678, 0.398], [0.978, 8.84, 1.154], [8.822, 2.622, 9.263], [6.504, 5.962, 4.498], [3.183, 4.604, 5.47], [4.125, 1.601, 1.225], [9.781, 6.383, 3.9], [4.139, 6.507, 3.307], [7.792, 5.285, 9.222], [4.326, 7.954, 6.605], [6.243, 0.201, 9.784], [3.328, 2.533, 7.197], [6.895, 1.844, 1.898], [6.641, 5.359, 2.016], [5.441, 5.665, 9.438], [2.023, 6.238, 1.303], [5.994, 5.253, 7.018], [0.653, 5.627, 8.985], [5.877, 0.789, 6.61], [1.468, 4.249, 3.479], [8.48, 9.389, 2.676], [0.724, 1.672, 1.803], [9.46, 4.913, 1.626], [0.741, 0.324, 4.2], [1.829, 8.275, 8.702], [0.566, 3.532, 7.111], [9.082, 0.972, 6.772], [3.838, 8.526, 1.199], [7.44, 3.26, 7.002], [2.268, 9.715, 6.374], [3.358, 6.317, 8.102], [3.96, 0.115, 8.502], [1.528, 6.922, 6.026], [7.607, 1.158, 4.552], [8.646, 5.911, 6.604], [1.294, 1.05, 8.891]], "Sc": [[2.349, 5.904, 4.228]], "Si": [[6.75, 5.956, 0.538], [0.963, 5.155, 0.713], [2.313, 0.253, 4.774]], "Y": [[2.602, 2.746, 2.473], [7.7, 7.344, 3.221], [2.27, 4.523, 7.563]]}}, "structure_relaxed_by_dft": {"cubic_cell_side_angstrom": 9.809, "positions_angstrom": {"Al": [[9.615, 6.966, 5.57], [4.549, 0.139, 0.331], [0.298, 0.074, 2.37], [6.524, 4.226, 8.382], [2.654, 1.011, 7.759], [0.586, 2.268, 0.152], [0.351, 9.218, 9.219], [2.323, 7.778, 0.545], [7.446, 8.685, 9.34], [5.23, 9.24, 7.328], [9.558, 4.634, 3.427], [3.871, 2.98, 5.586], [6.663, 2.043, 5.781], [7.466, 1.584, 0.154], [4.305, 8.246, 2.948], [5.405, 5.231, 3.322], [9.058, 2.544, 7.437], [8.974, 6.23, 8.292], [5.462, 2.78, 1.399], [7.048, 0.513, 3.036], [7.302, 4.893, 5.702], [2.646, 7.724, 7.195], [8.965, 0.225, 5.261], [5.089, 6.591, 7.785]], "O": [[8.654, 0.201, 0.01], [5.903, 8.96, 3.127], [2.992, 1.759, 4.514], [6.216, 8.005, 8.176], [6.187, 2.969, 9.581], [3.002, 8.972, 3.859], [5.524, 3.158, 5.08], [4.609, 3.84, 2.513], [7.253, 7.489, 0.857], [8.35, 4.056, 4.5], [8.966, 7.956, 8.574], [8.632, 8.336, 5.212], [1.706, 3.675, 0.383], [0.99, 8.815, 1.16], [8.819, 2.612, 9.254], [6.503, 5.975, 4.504], [3.191, 4.614, 5.515], [4.14, 1.589, 1.227], [9.771, 6.362, 3.918], [4.122, 6.512, 3.323], [7.781, 5.306, 9.224], [4.317, 7.93, 6.576], [6.26, 0.209, 9.769], [3.331, 2.535, 7.223], [6.907, 1.855, 1.905], [6.656, 5.417, 2.029], [5.425, 5.657, 9.459], [2.026, 6.22, 1.286], [5.981, 5.234, 7.029], [0.633, 5.627, 8.996], [5.839, 0.797, 6.584], [1.489, 4.257, 3.495], [8.486, 9.39, 2.676], [0.733, 1.673, 1.804], [9.486, 4.872, 1.65], [0.734, 0.316, 4.198], [1.818, 8.28, 8.689], [0.564, 3.524, 7.092], [9.087, 0.946, 6.802], [3.857, 8.509, 1.178], [7.437, 3.243, 6.99], [2.28, 9.742, 6.363], [3.352, 6.334, 8.128], [3.967, 0.083, 8.487], [1.521, 6.924, 6.036], [7.611, 1.162, 4.565], [8.64, 5.915, 6.598], [1.304, 1.048, 8.901]], "Sc": [[2.35, 5.891, 4.282]], "Si": [[6.732, 5.991, 0.53], [0.955, 5.153, 0.713], [2.306, 0.28, 4.77]], "Y": [[2.61, 2.759, 2.462], [7.711, 7.347, 3.208], [2.261, 4.497, 7.625]]}}, "run_times": ["a learned potential's quench at 7 K/ps in LAMMPS, 4 melts to a run, 4 runs (398 to 403 atoms): 2,789 to 3,790 s each on 4 vCPUs (AMD EPYC, Intel Xeon).", "a learned potential's quench of 6 small cells in LAMMPS (79 atoms): 315 s on 4 vCPUs (AMD EPYC).", "r²SCAN relaxation, 6 runs (79 atoms): 10 to 28 s each on 16 vCPUs (AMD EPYC, Intel Xeon).", "r²SCAN single point, 6 runs (79 atoms): 5 to 12 s each on 16 vCPUs (AMD EPYC, Intel Xeon).", "HSE06 single point, 6 runs (79 atoms): 11 to 34 s each on 16 vCPUs (AMD EPYC, Intel Xeon)."]}